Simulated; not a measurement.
{"series": "Adsorption of aromatic rings on bare anatase TiO₂(101)", "what_changes": "the ring", "about": "These values are gathered from the members' own records, and the series may have further members that aren't given here. A pair of members is compared in the methods that have both. The methods disagree on it if two put it in opposite orders, each by more than any stated margin, and it's otherwise too close to tell if one is within that margin. Signs are counted likewise. A percentage is null where the mean size is within the margin. Agreement between methods doesn't show that they're right.", "quantities": [{"quantity": "adsorption energy, in eV", "methods_and_checks": ["Plane-wave PAW DFT, with one adsorbate in a periodic slab's cell. A learned potential proposed the poses, r²SCAN+rVV10 relaxed the best, and the other functionals took its lowest structure, which they relaxed again on metals and left as it was elsewhere, so another form may be lower in them. Each value is for the lowest structure found in which the adsorbate stays whole, counted from the clean slab and the free adsorbate, and is negative for binding. A member that reacted in every start, or in effect in its lowest structure, is missing. Reactions weren't searched for and no barrier was calculated, so a member with no remark on a lower product may be only metastable too. Members can also differ in their cell, as each one's coverage shows, and unlike surfaces in their slab's thickness and in how fully they're ended."], "members": [{"member": "C6H6", "note": "0.9 per nm²; C partly bonded to the surface's Ti at 3.03 Å", "r²SCAN+rVV10": -0.61, "rev-vdW-DF2": -0.49, "RPBE-D3": -0.61, "HSE06-D3": -0.74, "ωB97M-V": -0.65}, {"member": "pyridine", "note": "0.9 per nm²; N bonded to the surface's Ti at 2.27 Å", "r²SCAN+rVV10": -1.35, "rev-vdW-DF2": -1.19, "RPBE-D3": -1.14, "HSE06-D3": -1.43, "ωB97M-V": -1.38}, {"member": "pyrrole", "note": "0.9 per nm²; C bonded to the surface's Ti at 2.75 Å, hydrogen-bonded", "r²SCAN+rVV10": -0.89, "rev-vdW-DF2": -0.72, "RPBE-D3": -0.76, "HSE06-D3": -0.94, "ωB97M-V": -0.9}, {"member": "thiophene", "note": "0.9 per nm²; S bonded to the surface's Ti at 2.88 Å; its class is unchecked against measurements", "r²SCAN+rVV10": -0.68, "rev-vdW-DF2": -0.56, "RPBE-D3": -0.57, "HSE06-D3": -0.85, "ωB97M-V": -0.72}, {"member": "benzotriazole", "note": "0.9 per nm²; N bonded to the surface's Ti at 2.28 Å, hydrogen-bonded", "r²SCAN+rVV10": -1.4, "rev-vdW-DF2": -1.24, "RPBE-D3": -1.18, "HSE06-D3": -1.45, "ωB97M-V": -1.38}], "agreement": {"margin": 0.05, "all methods": {"on_each_member's_sign": {"agree": 5, "disagree": 0}, "on_each_pair's_order": {"agree": 8, "disagree": 0, "too_close_to_tell": 2}}, "rev-vdW-DF2 against r²SCAN+rVV10": {"on_each_member's_sign": {"agree": 5, "disagree": 0}, "on_each_pair's_order": {"agree": 9, "disagree": 0, "too_close_to_tell": 1}, "mean_difference": 0.146, "mean_absolute_difference_as_percent_of_the_mean_size": 14.8, "mean_absolute_difference_in_changes_between_members_as_percent_of_their_mean_size": 6.2}, "RPBE-D3 against r²SCAN+rVV10": {"on_each_member's_sign": {"agree": 5, "disagree": 0}, "on_each_pair's_order": {"agree": 8, "disagree": 0, "too_close_to_tell": 2}, "mean_difference": 0.134, "mean_absolute_difference_as_percent_of_the_mean_size": 13.6, "mean_absolute_difference_in_changes_between_members_as_percent_of_their_mean_size": 24.0}, "HSE06-D3 against r²SCAN+rVV10": {"on_each_member's_sign": {"agree": 5, "disagree": 0}, "on_each_pair's_order": {"agree": 9, "disagree": 0, "too_close_to_tell": 1}, "mean_difference": -0.096, "mean_absolute_difference_as_percent_of_the_mean_size": 9.7, "mean_absolute_difference_in_changes_between_members_as_percent_of_their_mean_size": 14.2}, "ωB97M-V against r²SCAN+rVV10": {"on_each_member's_sign": {"agree": 5, "disagree": 0}, "on_each_pair's_order": {"agree": 9, "disagree": 0, "too_close_to_tell": 1}, "mean_difference": -0.02, "mean_absolute_difference_as_percent_of_the_mean_size": 2.8, "mean_absolute_difference_in_changes_between_members_as_percent_of_their_mean_size": 6.7}}}]}